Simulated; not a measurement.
{"reaction": "Cu(iPr-amd) + AlH(CH3)2 → CuH + Al(iPr-amd)(CH3)2", "what": "Exchange of ligands in the gas: iPr-amd on Cu changes places with H on the Al of AlH(CH3)2.", "abbreviations": {"iPr-amd": "N,N'-diisopropylacetamidinate, C8H17N2"}, "about": "One reaction of two uncharged molecules in the gas. The first is a precursor for atomic layer or chemical vapour deposition, a fragment of one or the product of its earlier exchanges, and the other a co-reactant, etchant, by-product or radical that it may meet. Such reactions run where doses overlap, and are only analogues of those on a surface. The reaction was listed by rule, so the same pair may react faster in another way, and its molecules may never have been made. Each is taken as a monomer, though some, such as BH3 and many of Al's, dimerise. Formulas show which atoms are joined, and no multiple bonds.", "method": {"program": "PySCF 2.15.1, in Gaussian basis sets with density fitting. Elements beyond Kr have scalar-relativistic core potentials, and lighter ones no relativity.", "search": "The learned potential OrbMol-v2 searched each molecule's shapes, conformers and spins. It sought the path from random guesses with the bonds half made, and by drawing the free molecules together, and followed each saddle down on both sides. Isomers of one complex are taken to interconvert freely.", "structures": "The lowest few forms of each molecule and the lowest path's saddles were relaxed in ωB97X-D3(BJ), in def2-TZVP with def2-SVP on C and H. So were that path's intermediates, and the reactants' complex and the deepest one where the potential binds them by over 34 kJ/mol, in one whole spin. That functional also gave the harmonic vibrations (by finite differences), the dipoles, the Mayer bond orders and the Hirshfeld charges, whose free atoms are spherical, spin-restricted Hartree–Fock ones.", "energies": "Single points on those structures in def2-TZVPD, with no counterpoise correction. ωB97M-V is the main method, and each molecule has the spin that is lowest in it. Open shells are unrestricted, and so is a singlet saddle, pair's complex or molecule with a partly filled d shell, where ωB97X-D3(BJ) finds that lower. Those states were tested for stability only in that functional, from which the others start. The d⁰ molecules of Cr, Ru and Os were tested too, unless a doubt says otherwise, but are taken as open shells only where all four functionals prefer that by 8 kJ/mol or more, since exact exchange favours it. Other singlet molecules are restricted and untested. r²SCAN has no exact exchange, and usually puts barriers too low. Spin–orbit coupling is left out, but for the levels of free O, OH and halogen atoms, which are from separate first-order PBE0 runs in our DFT code.", "thermal_terms": "Ideal gases at 1 bar, of rigid rotors with unscaled harmonic vibrations, each in one conformer. The entropy of modes under about 100 cm⁻¹ is damped by Grimme's formula. All the methods share these terms.", "rates": "Transition-state theory from the free reactants over each saddle, with Eckart's tunnelling. That is in series with their meeting, as hard spheres 5 Å across, and with the products' parting, by detailed balance with such a meeting (or for a single product, with its falling apart at kT/h). They're forward rates, in the limit of high pressure, with any complex in a steady state. An error of 10 kJ/mol changes one eightfold at 300 °C. The shared entropies' error can be tenfold too, and isn't in the spread."}, "known_errors": ["Against measurements on small molecules, ωB97M-V missed three of our five marks. Its reaction enthalpies are off by 7 kJ/mol on average (8%) in 27 cases with no transition metal, which passed, and by 20 (24%) in 14 with one, which missed. Its 16 rates of abstraction are off threefold on average, which passed. Its 12 other rates are off twentyfold, and their changes between like cases by 106%, which missed. The worst are its only two of transition metals: Ti(NMe2)4 with NH3 is ten million times too slow, for no known reason, and Fe(CO)4 with H2, which changes spin, 20,000 times too fast. Its 20 activation energies are off by 7 kJ/mol (42%), which missed. In that order CCSD(T), which lacks that Ti case, is off by 6%, 16%, elevenfold, eightfold and 21%. Four more cases have no calculated rate. Nearly all the rates are of silanes and germanes, and none is of Mo, W, Ru, Rh or Ir, nor of an exchange between centres, a silylation, an addition to an oxo or a transfer of O.", "In 47 random cases with a rate, most of them small, a separate search from other random starts gave one over ten times higher in 1 (2%), by 300,000 times, and over ten times lower in 2.", "DFT refines only the potential's lowest saddle for a stage, unless that fails. "], "molecules": {"Cu(iPr-amd)": {"spin": "singlet", "reacting_bonds": ["Cu–N 2.02 Å, order 0.49; summed over that group's 2 donor atoms, 0.97"], "charges_e": ["Cu +0.36"], "dipole_D": 0.46, "symmetry_number": 2}, "AlH(CH3)2": {"spin": "singlet", "reacting_bonds": ["Al–H 1.59 Å, order 0.94"], "charges_e": ["Al +0.55"], "dipole_D": 0.75, "symmetry_number": 2}, "CuH": {"spin": "singlet", "reacting_bonds": ["Cu–H 1.49 Å, order 1.02"], "charges_e": ["Cu +0.20"], "dipole_D": 3.02, "symmetry_number": 1}, "Al(iPr-amd)(CH3)2": {"spin": "singlet", "reacting_bonds": ["Al–N 1.94 Å, order 0.65; summed over that group's 2 donor atoms, 1.30"], "charges_e": ["Al +0.47"], "dipole_D": 3.86, "symmetry_number": 2}}, "reaction_enthalpy_at_298_K_kJ_mol": {"ωB97M-V": -149.5, "PW6B95-D3(BJ)": -149.1, "PBE0-D3(BJ)": -151.2, "r²SCAN-D4": -151.6, "range": "2.5 kJ/mol, 2% of their mean size", "signs": "agree"}, "of_which_zero_point_kJ_mol": 0.3, "reaction_entropy_at_298_K_J_mol_K": -41.2, "ωB97M-V_reaction_free_energy_at_1_bar_kJ_mol": {"100 °C": -134.1, "200 °C": -130.1, "300 °C": -126.1, "400 °C": -122.2}, "paths": [{"whole_spin": "singlet", "tries": 116, "path": "The lowest found. A lower one may exist.", "stages": [{"no_barrier": "On the potential the free reactants can fall together into an intermediate with both the old and the new bonds with no barrier. ωB97X-D3(BJ) single points at 26 places on that approach, from +5 to -301 kJ/mol over those molecules in their lowest spins, show none over 4 kJ/mol, though one between two of them wouldn't show, and that functional and basis tend to bind more than ωB97M-V does."}, {"saddle_between": "an intermediate with both the old and the new bonds and the products' complex, by descents on the potential, whose saddle is like this one", "imaginary_mode_cm-1": "87i", "enthalpy_over_the_free_reactants_at_298_K_kJ_mol": {"ωB97M-V": -225.8, "PW6B95-D3(BJ)": -228.4, "PBE0-D3(BJ)": -232.5, "r²SCAN-D4": -259.0, "range": "33.2 kJ/mol, 14% of their mean size", "signs": "agree"}, "of_which_zero_point_kJ_mol": 10.5, "entropy_at_298_K_J_mol_K": -206.6, "parting": ["Cu–N 1.94 Å, order 0.38", "Al–H 3.49 Å, order 0.00"], "forming": ["Cu–H 1.51 Å, order 0.95", "Al–N 1.91 Å, order 0.71; summed over that group's 2 donor atoms, 0.94"], "other_bonds_between_the_two": ["Cu–Al 2.56 Å, order 0.21"], "charge_on_the_first_reactants_atoms_e": 0.24, "structure_Å": "Cu 0.00 0.00 0.00; C -3.78 -0.14 -1.82; H -3.57 -1.12 -2.25; H -4.81 -0.14 -1.41; H -3.75 0.60 -2.63; C -2.79 0.24 -0.74; N -1.83 -0.57 -0.29; C -1.91 -2.03 -0.49; H -2.96 -2.33 -0.62; C -1.11 -2.46 -1.72; H -1.46 -1.94 -2.63; H -1.19 -3.54 -1.89; H -0.04 -2.21 -1.59; C -1.39 -2.72 0.77; H -1.98 -2.43 1.65; H -1.43 -3.81 0.66; H -0.34 -2.44 0.96; N -2.84 1.41 -0.13; C -3.64 2.55 -0.58; H -4.55 2.19 -1.08; C -4.06 3.36 0.65; H -4.69 4.21 0.36; H -3.18 3.76 1.17; H -4.63 2.73 1.35; C -2.83 3.40 -1.56; H -3.42 4.27 -1.91; H -1.91 3.77 -1.08; H -2.53 2.81 -2.44; Al -1.81 1.09 1.44; C -0.63 2.55 1.98; H 0.22 2.17 2.58; H -1.17 3.28 2.61; H -0.20 3.09 1.12; C -2.78 0.05 2.79; H -3.28 0.73 3.50; H -3.55 -0.60 2.35; H -2.10 -0.58 3.38; H 1.41 0.45 0.27"}], "lowest_complexes_found": [{"what": "an intermediate with both the old and the new bonds", "enthalpy_over_the_free_reactants_at_298_K_kJ_mol": {"ωB97M-V": -261.7, "PW6B95-D3(BJ)": -262.7, "PBE0-D3(BJ)": -268.6, "r²SCAN-D4": -285.0, "range": "23.3 kJ/mol, 9% of their mean size", "signs": "agree"}, "entropy_at_298_K_J_mol_K": -203.2, "parting": ["Cu–N 1.91 Å, order 0.56", "Al–H 1.91 Å, order 0.32"], "forming": ["Cu–H 1.55 Å, order 0.62", "Al–N 1.97 Å, order 0.65"], "other_bonds_between_the_two": ["Cu–Al 2.41 Å, order 0.40"], "charge_on_the_first_reactants_atoms_e": 0.25}, {"what": "the reactants' complex", "enthalpy_over_the_free_reactants_at_298_K_kJ_mol": {"ωB97M-V": -233.6, "PW6B95-D3(BJ)": -236.6, "PBE0-D3(BJ)": -241.3, "r²SCAN-D4": -259.1, "range": "25.5 kJ/mol, 11% of their mean size", "signs": "agree"}, "entropy_at_298_K_J_mol_K": -204.8, "parting": ["Cu–N 1.90 Å, order 0.62", "Al–H 1.59 Å, order 0.96"], "forming": ["Cu–H 3.68 Å, order 0.00", "Al–N 1.96 Å, order 0.65"], "other_bonds_between_the_two": ["Cu–Al 2.38 Å, order 0.29", "Cu–C 1.96 Å, order 0.74"], "charge_on_the_first_reactants_atoms_e": 0.28}]}], "rates": {"°C": [100, 200, 300, 400], "log10_rate_constant_cm3_per_molecule_and_s": {"ωB97M-V": [-9.5, -9.4, -9.4, -9.4], "PW6B95-D3(BJ)": [-9.5, -9.4, -9.4, -9.4], "PBE0-D3(BJ)": [-9.5, -9.4, -9.4, -9.4], "r²SCAN-D4": [-9.5, -9.4, -9.4, -9.4], "range": [0.0, 0.0, 0.0, 0.0]}, "ωB97M-V_log10_chance_per_collision": [0.0, 0.0, 0.0, 0.0], "ωB97M-V_limited_at_300_°C_by": "the reactants' meeting, so this is only a ceiling, and the need to line up can make the real rate far lower", "ωB97M-V_tunnelling_factor_at_the_highest_saddle": [1.0, 1.0, 1.0, 1.0]}, "doubts": ["Some of these results are doubtful; see the notes after them."], "notes_on_the_results": {"doubts": ["Its highest saddle lies below the free reactants in electronic energy, where transition-state theory overstates the rate."]}, "run_times": ["search over shapes, conformers and spins, with the learned potential OrbMol-v2, 2 runs (28 to 36 atoms): 116 to 205 s each on 16 vCPUs (AMD EPYC).", "ωB97X-D3(BJ) relaxations and vibrations, and single points in four functionals, in PySCF, 3 runs (2 to 36 atoms): 14 to 5,118 s each on 16 vCPUs (AMD EPYC).", "search over shapes, conformers and spins, with the learned potential OrbMol-v2, 2 runs (2 to 10 atoms): 10 to 15 s each on 4 vCPUs (AMD EPYC).", "ωB97X-D3(BJ) relaxations and vibrations, and single points in four functionals, in PySCF (10 atoms): 106 s on 4 vCPUs (AMD EPYC).", "search for a reaction's path, with the learned potential OrbMol-v2 (38 atoms): 1,154 s on 16 vCPUs (Intel Xeon).", "ωB97X-D3(BJ) single points along a path, in PySCF (38 atoms): 3,022 s on 16 vCPUs (AMD EPYC).", "ωB97X-D3(BJ) saddle search and vibrations, and single points in four functionals, in PySCF (38 atoms): 7,030 s on 16 vCPUs (AMD EPYC).", "ωB97X-D3(BJ) relaxation of a complex, its vibrations, and single points in four functionals, in PySCF, 2 runs (38 atoms): 7,629 to 7,678 s each on 16 vCPUs (AMD EPYC)."]}